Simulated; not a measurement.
{"material": "Pnma SrZrO₃(001) on Fm-3m Rb₂O(110)", "family": "junctions of semiconductors and insulators", "design": {"substrate": "Rb2O", "film": "SrZrO3", "fit": 1}, "method": "One abrupt interface between two stoichiometric slabs in vacuum, at 0 K, with the film strained to the substrate. Indices are on the axes of each space group's standard setting. Each crystal was relaxed beforehand in r²SCAN+rVV10 in VASP. The learned potential PET-MAD ranked its faces and endings, and with D3 chose the arrangement, and but for magnetic metals and some other magnets set the film's thinning and inner displacements and each slab's far face, which DFT holds as they are. r²SCAN+rVV10 in our DFT code (PAW, 480 eV, dipole correction) relaxed up to 6 Å on each side of the interface, and the same atoms of each slab alone, for up to three pairs of endings. The values are those of the pair with the highest work of separation less the cost of its two cuts, which is the potential's less what the bare slabs gain in DFT. Band edges are those of the unstrained bulk crystals in HSE06, plus any spin–orbit shift from r²SCAN in VASP, lined up by the atoms' potentials in each slab's middle, and followed to the interface along any field there.", "check_against_measurements": {"summary": "The valence offsets were compared with published measurements on 103 pairs, whatever face was measured, and the conduction offsets on 40, many of them derived from measured gaps. They were 0.91 and 0.93 eV off (root mean square). Half of the valence offsets were within 0.38 eV, but 19 missed by over 1 eV, and the worst by 3.9 eV. Sorted afterwards, those with a face that is said to be made neutral by a partly filled plane, or with a warning of a field, did no better than predicting no change, and those with a gap of over 6 eV were about 1.2 eV off. The work and the dipole are unchecked. About a fifth of the library was added after this comparison: most of its magnets, ordered alloys and semimetals, every crystal of over 24 atoms, and those with Pr, Nd or a noble gas.", "properties": {"valence offset": {"bar": "missed, with a mean error in a change of 0.92 eV, against a bar of 0.35 and 1.76 for predicting no change", "least_change_taken_as_resolved": "0.95 eV"}, "conduction offset": {"bar": "missed, with a mean error in a change of 0.70 eV, against a bar of 0.35 and 1.42 for predicting no change", "least_change_taken_as_resolved": "0.95 eV"}}}, "known_limit": "Our DFT code often warns that a k-mesh, which is shifted off Γ, lacks the crystal's symmetry. For 107 bulk crystals with that warning, the HSE06 gaps were within 0.1 eV of VASP's. Its effect on the slabs is untested.", "warnings": ["Nothing tests how far the two crystals would react in time, or whether this interface could be grown. Other faces, endings or oxygen contents can give very different values."], "caution": "Some of these results are doubtful; see the notes after them.", "substrate": {"formula": "Rb2O", "space_group": "Fm-3m", "lattice_lengths_A": [6.706, 6.706, 6.706], "face": "(110)", "cells_in_the_ending": 1, "outer_planes_before_relaxing": "Rb₂O, Rb₂O at 2.4 Å", "on_the_relaxed_bare_face": "each element's outermost atom lies at a depth of 0.0 Å for Rb and 0.3 Å for O", "hse06_gap_eV": 2.75, "r2scan_rvv10_gap_without_spin_orbit_coupling_eV": 1.77, "spin_orbit_coupling_included": true, "bare_ionisation_energy_eV": 3.09, "bare_electron_affinity_eV": 0.35}, "film": {"formula": "SrZrO3", "space_group": "Pnma", "lattice_lengths_A": [5.826, 8.203, 5.782], "face": "(001)", "cells_in_the_ending": 1, "outer_planes_before_relaxing": "O₂, O at 0.8 Å, Sr₂Zr₂ at 1.2 Å, O at 1.6 Å", "on_the_relaxed_bare_face": "each element's outermost atom lies at a depth of 0.0 Å for O, 0.7 Å for Sr and 0.9 Å for Zr", "note": "The lattice lengths are the unstrained crystal's, and the bare levels the strained film's.", "hse06_gap_eV": 5.3, "r2scan_rvv10_gap_without_spin_orbit_coupling_eV": 4.28, "spin_orbit_coupling_included": true, "bare_ionisation_energy_eV": 7.04, "bare_electron_affinity_eV": 1.74}, "fit": "2 cells of SrZrO₃(001) on 3 of Rb₂O(110), with [010] along [1-1-2], in 95.4 Å² and 212 atoms; the film is strained by +0.1% and −0.3% in the plane and +0.1% along its normal", "values": {"valence_offset_eV": -1.83, "conduction_offset_eV": 0.72, "work_of_separation_J_per_m2": 0.94, "shortest_distance_across_A": 1.97, "interface_dipole_eV": 2.12, "alignment": "straddling (type I), with the lower conduction edge in Rb₂O and the higher valence edge in Rb₂O"}, "standard_errors": {}, "definitions": {"valence_offset_eV": "The film's valence edge less the substrate's.", "conduction_offset_eV": "The film's conduction edge less the substrate's.", "work_of_separation_J_per_m2": "The energy to part the interface into two relaxed slabs, with the film still strained.", "shortest_distance_across_A": "The shortest distance between an atom of the substrate and one of the film.", "interface_dipole_eV": "How far joining raises the film's levels against the substrate's, from where a common vacuum level puts them."}, "search": ["the learned potential PET-MAD, with D3's dispersion, relaxed 30 placings of 2 pairs of endings, and has a work of separation of 1.01 J/m² for this one", "Rb₂O ends, before relaxing and in one cell of its face, in Rb₂O, Rb₂O at 2.4 Å", "SrZrO₃ ends, before relaxing and in one cell of its face, in O₂, O at 0.8 Å, Sr₂Zr₂ at 1.2 Å, O at 1.6 Å"], "other_endings": ["in the same DFT with SrZrO₃ ending in O, O at 0.4 Å, O at 1.2 Å, Sr₂Zr₂ at 1.7 Å (the cut goes through a plane of O₂, and leaves it partly filled, with O), which ranks 0.17 J/m² behind: valence offset −1.30 eV, conduction offset +1.25 eV, dipole +2.92 eV and work of separation 0.91 J/m², with a bare ionisation energy of 7.32 eV for SrZrO₃ and Zr–O nearest across (its joined cell's furthest atom, of O, moved 2.07 Å; less sure, for a rearranged joined cell and the start of a reaction or of mixing)"], "bonding": "shortest distance across 1.97 Å (Zr–O, the film's atom first); contacts within 1.17 times their covalent radii and 0.7 Å of both atoms' shortest: Zr–O 1.0 per nm² at 1.97 Å, Sr–O 3.1 per nm² at 2.50–2.53 Å, O–Rb 13.6 per nm² at 2.65–3.19 Å", "structure": {"cell_A": [[4.742, 6.706, 0.0], [-9.483, 6.706, 0.0], [0.0, 0.0, 51.84]], "symbols": "Rb Rb O Rb Rb O Rb Rb O Rb Rb O Rb Rb O Rb Rb O Rb Rb O Rb Rb O Rb Rb O Rb Rb O Rb Rb O Rb Rb O Rb Rb O Rb Rb O Rb Rb O Rb Rb O Rb Rb O Rb Rb O Rb Rb O Rb Rb O Rb Rb O Rb Rb O Rb Rb O Rb Rb O O O O Sr Zr Zr Sr O O O O O O Sr Zr Zr Sr O O O O O O Sr Zr Zr Sr O O O O O O Sr Zr Zr Sr O O O O O O Sr Zr Zr Sr O O O O O O Sr Zr Zr Sr O O O O O O Sr Zr Zr Sr O O O O O O Sr Zr Zr Sr O O O O O O Sr Zr Zr Sr O O O O O O Sr Zr Zr Sr O O O O O O Sr Zr Zr Sr O O O O O O Sr Zr Zr Sr O O O O O O Sr Zr Zr Sr O O O O O O Sr Zr Zr Sr O O O", "substrate_atoms": 72, "positions_from_the_learned_potential_A": [[-4.75, 11.67, 6.72], [-4.74, 8.46, 6.72], [-2.38, 10.06, 7.08], [-2.37, 8.37, 9.22], [-7.12, 5.05, 9.22], [-4.75, 6.71, 9.03], [-4.74, 11.74, 11.6], [-4.74, 8.38, 11.6], [-2.37, 10.06, 11.6], [-2.37, 8.38, 13.97], [-7.11, 5.03, 13.97], [-4.74, 6.71, 13.97], [-4.74, 11.74, 16.34], [-4.74, 8.38, 16.34], [-2.37, 10.06, 16.34], [-2.37, 8.38, 18.71], [-7.11, 5.03, 18.71], [-4.74, 6.71, 18.71], [-4.73, 11.46, 20.87], [-4.99, 8.41, 22.01], [-2.3, 10.17, 21.19], [-1.42, 8.42, 23.87], [-2.43, 11.67, 23.79], [-5.52, 6.91, 24.25], [-0.0, 4.96, 6.72], [0.0, 1.75, 6.72], [2.36, 3.35, 7.08], [-7.11, 8.37, 9.22], [2.37, 5.05, 9.22], [4.74, 6.71, 9.03], [0.0, 5.03, 11.6], [-0.0, 1.68, 11.6], [2.37, 3.35, 11.6], [-7.11, 8.38, 13.97], [2.37, 5.03, 13.97], [-0.0, 0.0, 13.97], [-0.0, 5.03, 16.34], [0.0, 1.68, 16.34], [-7.11, 10.06, 16.34], [-7.11, 8.38, 18.71], [2.37, 5.03, 18.71], [-0.0, 0.0, 18.71], [0.13, 5.05, 21.66], [-0.05, 1.79, 20.92], [-7.14, 10.0, 21.12], [-7.89, 8.7, 23.98], [3.14, 5.48, 23.89], [-1.01, 1.98, 25.29], [-4.75, 4.96, 6.72], [0.0, 8.46, 6.72], [-2.38, 3.35, 7.08], [2.37, 8.37, 9.22], [-2.37, 5.05, 9.22], [-0.01, 6.71, 9.03], [-4.74, 5.03, 11.6], [-0.0, 8.38, 11.6], [-2.37, 3.35, 11.6], [2.37, 8.38, 13.97], [-2.37, 5.03, 13.97], [0.0, 6.71, 13.97], [-4.74, 5.03, 16.34], [0.0, 8.38, 16.34], [-2.37, 3.35, 16.34], [-2.37, 1.68, 18.71], [-2.37, 5.03, 18.71], [0.0, 6.71, 18.71], [-4.73, 5.06, 20.98], [0.04, 8.33, 20.94], [-2.41, 3.37, 20.83], [-2.59, 2.37, 23.34], [-3.37, 5.47, 24.11], [0.8, 6.84, 23.66], [-2.08, 1.79, 45.12], [0.36, 5.23, 45.12], [0.87, 2.29, 44.61], [0.57, 7.53, 44.24], [1.67, 4.18, 44.17], [-0.65, 0.91, 44.17], [-1.78, 4.17, 44.41], [-1.53, 9.01, 44.15], [-3.73, 3.26, 43.03], [-1.58, 6.3, 43.02], [-1.25, 1.58, 42.42], [0.83, 4.52, 42.42], [0.84, 7.34, 41.75], [-3.89, 5.65, 41.31], [-0.51, 5.79, 41.35], [-2.89, 2.42, 41.35], [2.92, 5.87, 41.29], [-1.77, 4.15, 40.94], [-4.4, 3.12, 40.09], [-1.67, 6.98, 40.09], [-2.03, 1.44, 39.66], [0.71, 5.31, 39.66], [0.6, 2.48, 38.85], [0.55, 7.54, 38.46], [1.88, 4.09, 38.43], [-0.49, 0.73, 38.43], [-1.53, 3.98, 38.39], [-1.57, 9.05, 38.01], [-3.68, 3.38, 37.2], [-1.68, 6.22, 37.2], [-1.31, 1.7, 36.76], [0.69, 4.54, 36.77], [0.79, 7.37, 35.96], [-3.9, 5.66, 35.57], [-0.49, 5.76, 35.54], [-2.86, 2.41, 35.54], [2.93, 5.86, 35.5], [-1.77, 4.15, 35.11], [-4.4, 3.12, 34.31], [-1.67, 6.98, 34.31], [-2.03, 1.44, 33.87], [0.71, 5.31, 33.87], [0.6, 2.48, 33.06], [0.55, 7.54, 32.68], [1.88, 4.09, 32.64], [-0.49, 0.73, 32.64], [-1.53, 3.98, 32.61], [-1.57, 9.05, 32.22], [-3.68, 3.38, 31.41], [-1.68, 6.22, 31.41], [-1.33, 1.7, 30.99], [0.68, 4.54, 30.95], [0.8, 7.36, 30.15], [-3.9, 5.65, 29.81], [-0.46, 5.75, 29.7], [-2.84, 2.39, 29.71], [2.99, 6.0, 29.74], [-1.85, 4.21, 29.33], [-4.48, 3.18, 28.6], [-1.84, 7.07, 28.73], [-1.95, 1.62, 28.08], [0.44, 5.24, 27.89], [0.86, 2.4, 27.28], [0.81, 7.29, 26.09], [2.04, 4.06, 27.07], [-0.41, 0.74, 26.71], [-1.57, 3.89, 26.83], [-2.04, 9.33, 26.43], [-4.06, 3.23, 25.54], [-1.6, 6.42, 25.82], [-6.82, 5.15, 45.12], [-4.38, 8.59, 45.12], [-3.87, 5.64, 44.61], [-4.17, 10.89, 44.24], [-3.08, 7.54, 44.17], [-5.39, 4.26, 44.17], [-6.52, 7.52, 44.41], [3.22, 5.66, 44.15], [-8.47, 6.61, 43.03], [-6.32, 9.65, 43.02], [-5.99, 4.94, 42.42], [-3.92, 7.87, 42.42], [-3.9, 10.69, 41.75], [0.85, 2.3, 41.31], [-5.25, 9.14, 41.35], [-7.63, 5.78, 41.35], [-1.82, 9.22, 41.29], [-6.51, 7.51, 40.94], [-9.14, 6.47, 40.09], [-6.41, 10.34, 40.09], [-6.77, 4.79, 39.66], [-4.04, 8.66, 39.66], [-4.14, 5.83, 38.85], [-4.19, 10.89, 38.46], [-2.86, 7.44, 38.43], [-5.23, 4.09, 38.43], [-6.27, 7.34, 38.39], [3.17, 5.69, 38.01], [-8.42, 6.73, 37.2], [-6.42, 9.57, 37.2], [-6.05, 5.05, 36.76], [-4.05, 7.9, 36.77], [-3.95, 10.72, 35.96], [0.84, 2.31, 35.57], [-5.23, 9.11, 35.54], [-7.6, 5.76, 35.54], [-1.82, 9.22, 35.5], [-6.51, 7.51, 35.11], [-9.14, 6.47, 34.31], [-6.41, 10.34, 34.31], [-6.77, 4.79, 33.87], [-4.04, 8.66, 33.87], [-4.14, 5.83, 33.06], [-4.19, 10.89, 32.68], [-2.86, 7.44, 32.64], [-5.23, 4.09, 32.64], [-6.27, 7.34, 32.61], [3.17, 5.69, 32.22], [-8.42, 6.73, 31.41], [-6.42, 9.57, 31.41], [-6.06, 5.04, 30.98], [-4.04, 7.9, 30.98], [-3.88, 10.69, 30.1], [0.82, 2.25, 29.78], [-5.22, 9.08, 29.76], [-7.6, 5.8, 29.69], [-1.8, 9.27, 29.85], [-6.54, 7.55, 29.37], [-9.16, 6.5, 28.58], [-6.39, 10.49, 28.68], [-6.75, 4.98, 27.98], [-4.29, 8.58, 27.97], [-4.13, 5.8, 27.11], [-4.15, 10.89, 26.99], [-2.75, 7.42, 27.05], [-5.2, 3.97, 26.97], [-6.26, 7.38, 26.59], [2.85, 5.92, 26.56], [-8.55, 6.35, 25.68], [-6.26, 9.95, 25.72]], "relaxed_positions_A": [[-4.75, 11.67, 6.72], [-4.74, 8.46, 6.72], [-2.38, 10.06, 7.08], [-2.37, 8.37, 9.22], [-7.12, 5.05, 9.22], [-4.75, 6.71, 9.03], [-4.74, 11.74, 11.6], [-4.74, 8.38, 11.6], [-2.37, 10.06, 11.6], [-2.37, 8.38, 13.97], [-7.11, 5.03, 13.97], [-4.74, 6.71, 13.97], [-4.74, 11.74, 16.34], [-4.74, 8.38, 16.34], [-2.37, 10.06, 16.34], [-2.37, 8.38, 18.71], [-7.11, 5.03, 18.71], [-4.74, 6.71, 18.71], [-4.74, 11.49, 20.88], [-4.96, 8.43, 21.99], [-2.31, 10.16, 21.17], [-1.38, 8.42, 23.87], [-2.45, 11.61, 23.78], [-5.57, 6.88, 24.19], [-0.0, 4.96, 6.72], [0.0, 1.75, 6.72], [2.36, 3.35, 7.08], [-7.11, 8.37, 9.22], [2.37, 5.05, 9.22], [4.74, 6.71, 9.03], [0.0, 5.03, 11.6], [0.0, 1.68, 11.6], [2.37, 3.35, 11.6], [-7.11, 8.38, 13.97], [2.37, 5.03, 13.97], [0.0, 0.0, 13.97], [0.0, 5.03, 16.34], [0.0, 1.68, 16.34], [-7.11, 10.06, 16.34], [-7.11, 8.38, 18.71], [2.37, 5.03, 18.71], [0.0, 0.0, 18.71], [0.14, 5.06, 21.64], [-0.04, 1.82, 20.92], [-7.13, 10.01, 21.11], [-7.86, 8.66, 23.94], [3.16, 5.46, 23.88], [-1.0, 1.99, 25.28], [-4.75, 4.96, 6.72], [0.0, 8.46, 6.72], [-2.38, 3.35, 7.08], [2.37, 8.37, 9.22], [-2.37, 5.05, 9.22], [-0.01, 6.71, 9.03], [-4.74, 5.03, 11.6], [0.0, 8.38, 11.6], [-2.37, 3.35, 11.6], [2.37, 8.38, 13.97], [-2.37, 5.03, 13.97], [0.0, 6.71, 13.97], [-4.74, 5.03, 16.34], [0.0, 8.38, 16.34], [-2.37, 3.35, 16.34], [-2.37, 1.68, 18.71], [-2.37, 5.03, 18.71], [0.0, 6.71, 18.71], [-4.75, 5.08, 21.0], [0.04, 8.35, 20.94], [-2.41, 3.38, 20.82], [-2.58, 2.38, 23.34], [-3.39, 5.47, 24.1], [0.85, 6.83, 23.64], [-2.07, 1.79, 45.1], [0.36, 5.23, 45.09], [0.88, 2.28, 44.58], [0.58, 7.53, 44.22], [1.67, 4.18, 44.15], [-0.64, 0.9, 44.15], [-1.78, 4.16, 44.38], [-1.52, 9.01, 44.13], [-3.72, 3.25, 43.0], [-1.58, 6.29, 43.0], [-1.24, 1.58, 42.39], [0.83, 4.52, 42.4], [0.84, 7.33, 41.72], [-3.88, 5.65, 41.29], [-0.51, 5.78, 41.33], [-2.89, 2.42, 41.33], [2.93, 5.86, 41.26], [-1.76, 4.15, 40.92], [-4.4, 3.11, 40.07], [-1.66, 6.98, 40.07], [-2.03, 1.43, 39.63], [0.71, 5.3, 39.64], [0.61, 2.47, 38.83], [0.56, 7.53, 38.44], [1.89, 4.08, 38.41], [-0.48, 0.73, 38.41], [-1.52, 3.98, 38.37], [-1.57, 9.04, 37.98], [-3.68, 3.37, 37.18], [-1.67, 6.21, 37.18], [-1.31, 1.7, 36.74], [0.7, 4.54, 36.74], [0.8, 7.37, 35.93], [-3.89, 5.66, 35.55], [-0.48, 5.76, 35.51], [-2.85, 2.4, 35.51], [2.93, 5.86, 35.48], [-1.76, 4.15, 35.09], [-4.4, 3.11, 34.28], [-1.66, 6.98, 34.28], [-2.03, 1.43, 33.85], [0.71, 5.3, 33.85], [0.61, 2.47, 33.04], [0.56, 7.53, 32.65], [1.89, 4.08, 32.62], [-0.48, 0.73, 32.62], [-1.52, 3.98, 32.58], [-1.57, 9.04, 32.19], [-3.68, 3.37, 31.39], [-1.67, 6.21, 31.39], [-1.33, 1.69, 30.96], [0.68, 4.54, 30.92], [0.79, 7.36, 30.12], [-3.91, 5.65, 29.78], [-0.47, 5.75, 29.68], [-2.84, 2.39, 29.69], [2.98, 6.0, 29.71], [-1.84, 4.2, 29.3], [-4.48, 3.18, 28.57], [-1.84, 7.07, 28.7], [-1.96, 1.61, 28.05], [0.44, 5.24, 27.86], [0.86, 2.39, 27.27], [0.83, 7.28, 26.1], [2.03, 4.05, 27.04], [-0.41, 0.74, 26.69], [-1.57, 3.91, 26.81], [-2.07, 9.35, 26.4], [-4.09, 3.22, 25.49], [-1.59, 6.44, 25.79], [-6.81, 5.14, 45.1], [-4.38, 8.58, 45.09], [-3.86, 5.63, 44.58], [-4.17, 10.88, 44.22], [-3.07, 7.53, 44.15], [-5.39, 4.26, 44.15], [-6.52, 7.51, 44.38], [3.22, 5.65, 44.13], [-8.47, 6.61, 43.0], [-6.32, 9.65, 43.0], [-5.99, 4.93, 42.39], [-3.91, 7.87, 42.4], [-3.9, 10.69, 41.72], [0.86, 2.3, 41.29], [-5.25, 9.14, 41.33], [-7.63, 5.77, 41.33], [-1.81, 9.21, 41.26], [-6.5, 7.5, 40.92], [-9.14, 6.47, 40.07], [-6.4, 10.33, 40.07], [-6.77, 4.79, 39.63], [-4.03, 8.65, 39.64], [-4.13, 5.82, 38.83], [-4.18, 10.89, 38.44], [-2.85, 7.43, 38.41], [-5.22, 4.08, 38.41], [-6.26, 7.33, 38.37], [3.17, 5.69, 37.98], [-8.42, 6.72, 37.18], [-6.42, 9.56, 37.18], [-6.05, 5.05, 36.74], [-4.04, 7.89, 36.74], [-3.94, 10.72, 35.93], [0.85, 2.3, 35.55], [-5.22, 9.11, 35.51], [-7.59, 5.76, 35.51], [-1.81, 9.21, 35.48], [-6.51, 7.5, 35.09], [-9.14, 6.47, 34.28], [-6.4, 10.33, 34.28], [-6.77, 4.79, 33.85], [-4.03, 8.65, 33.85], [-4.13, 5.82, 33.04], [-4.18, 10.89, 32.65], [-2.85, 7.43, 32.62], [-5.22, 4.08, 32.62], [-6.26, 7.33, 32.58], [3.17, 5.69, 32.19], [-8.42, 6.72, 31.39], [-6.42, 9.56, 31.39], [-6.06, 5.03, 30.94], [-4.03, 7.9, 30.95], [-3.88, 10.68, 30.06], [0.82, 2.25, 29.76], [-5.22, 9.08, 29.73], [-7.6, 5.8, 29.67], [-1.79, 9.26, 29.83], [-6.54, 7.55, 29.35], [-9.16, 6.5, 28.55], [-6.38, 10.49, 28.65], [-6.74, 5.0, 27.95], [-4.3, 8.57, 27.94], [-4.13, 5.79, 27.06], [-4.16, 10.9, 26.98], [-2.76, 7.43, 27.02], [-5.21, 3.97, 26.94], [-6.27, 7.38, 26.57], [2.86, 5.91, 26.54], [-8.56, 6.35, 25.64], [-6.27, 9.94, 25.68]], "largest_force_eV_per_A": 0.069}, "notes_on_the_results": {"warnings": ["The joined cell has rearranged, moving an atom of O in Rb₂O by 2.9 Å, and another search could end elsewhere.", "The crystals have begun to react or mix, and the values include that. These atoms have lost at least half of their shortest bonds to their own crystal, and are bonded to the other: 1 O of Rb₂O (from Rb to Zr) and 1 Rb of Rb₂O (from O to O)."]}, "run_times": ["structure search with the learned potential PET-MAD and D3 (212 atoms): 855 s on 16 vCPUs (AMD EPYC).", "r²SCAN+rVV10 potentials and edges of a bulk crystal in our DFT code, 2 runs (3 to 20 atoms): 7 to 9 s each on 16 vCPUs (AMD EPYC, Intel Xeon).", "HSE06 band edges of a bulk crystal in our DFT code (3 atoms): 5 s on 16 vCPUs (AMD EPYC).", "HSE06 band edges of a bulk crystal in our DFT code (20 atoms): 8 s on 60 vCPUs (AMD EPYC).", "r²SCAN+rVV10 relaxation of a slab in our DFT code, 5 runs (72 to 212 atoms): 48 to 825 s each on 16 vCPUs (AMD EPYC, Intel Xeon).", "r²SCAN+rVV10 single point of a slab in our DFT code, 5 runs (72 to 212 atoms): 50 to 691 s each on 16 vCPUs (Intel Xeon)."]}